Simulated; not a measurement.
{"formula": "Sr2Pb7O16", "space_group": "R-3", "property": "Bader charges", "method": {"name": "r²SCAN, with Bader's analysis of the density", "program": "our DFT code", "known_error": "In our tests on over 100 crystals, our DFT code's and VASP's mean charges of an element differed by 0.01 e in the median, and by about 0.3 e at most, in perchlorates, where our DFT code's match a calculation with all the electrons."}, "notes": ["Sites are numbered by element in the order of the structure's list, and are given only where an element's atoms differ by 0.05 e or more.", "A Bader charge is not an oxidation state: in a salt it's usually smaller, and in an alloy it also counts how the atoms share the space.", "Our own script averages the atoms' charges, and gives any maximum of the density on a bond between two like atoms of a non-metal or metalloid to those atoms.", "The values leave out spin–orbit coupling."], "caution": "The crystal's structure or ground state is in some doubt; see the notes after the results.", "values": {"mean_charges_e": {"Sr": 1.65, "Pb": 2.15, "O": -1.15}, "charges_of_unlike_sites_e": {"O1": -1.11, "O2": -1.13, "O3": -1.18, "O4": -1.12}, "mean_basin_volumes_Å3": {"Sr": 16.9, "Pb": 14.1, "O": 13.8}}, "structure": {"cell": {"a": 6.701, "c": 27.213}, "sites": [["Sr", "6c", 0, 0, 0.3343], ["Pb", "3a", 0, 0, 0], ["Pb", "18f", 0.0039, 0.3595, 0.8847], ["O", "6c", 0, 0, 0.2368], ["O", "6c", 0, 0, 0.4301], ["O", "18f", 0.0056, 0.2895, 0.961], ["O", "18f", 0.0154, 0.2791, 0.1378]], "relaxed_in": "r²SCAN", "starting_structure": "a guess, made by putting other elements into another crystal's structure, and relaxing or resizing it with learned potentials"}, "ground_state": {"method": "r²SCAN", "program": "our DFT code", "energy_above_hull_meV_per_atom": 0, "magnetic_order": "none"}, "notes_on_the_results": {"notes": ["The remaining notes are on the crystal's structure and ground state.", "In r²SCAN, a gap as narrow as this crystal's is often half the real one, or less."]}, "run_times": {"this_property": ["Our DFT code, r²SCAN single point with Bader charges (25 atoms, 196 k-points): 33 s on 16 vCPUs (Intel Xeon)."]}}